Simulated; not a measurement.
{"formula": "SrSc5In3", "space_group": "P6_3/mcm", "property": "plasma frequency and Fermi velocity", "method": {"name": "r²SCAN", "program": "The DFT code and BoltzTraP2 26.3.1", "known_error": "In our tests on 28 metals, its plasma frequencies missed the measured ones by 13% in the median and were mostly too high, most of all in the magnets Fe and FeSn, at 1.7 and 2.6 times the measured."}, "notes": ["BoltzTraP2 interpolated the bands from 4901 irreducible k-points. The sums over the Fermi surface are at 300 K, without spin–orbit coupling. The plasma frequency is Drude's, unscreened. All electrons are taken to have one mean free path λ, which isn't calculated. Correlations that make electrons heavier are left out.", "These are the figures of the magnetic order that is given, and can change much with that order.", "The remaining notes are on the crystal's structure and ground state.", "r²SCAN can give a metal moments that are too large, or that the real one lacks, and can choose the wrong order."], "caution": "The crystal's structure or ground state is in some doubt; see the notes after the results.", "values": {"plasma_frequency_eV": 1.93, "rms_fermi_velocity_1e5_m_per_s": 2.17, "resistivity_times_mean_free_path_1e-16_ohm_m2": 33.9, "lowest_plasma_frequency_eV": 1.71, "highest_plasma_frequency_eV": 2.3, "resistivity_times_mean_free_path_along_best_axis_1e-16_ohm_m2": 22.2, "resistivity_times_mean_free_path_along_worst_axis_1e-16_ohm_m2": 45.8, "spin_polarisation_of_current_percent": 10}, "structure": {"cell": {"a": 8.913, "c": 6.516}, "sites": [["Sc", "4d", "1/3", "2/3", 0], ["Sc", "6g", 0.3398, 0, 0.25], ["Sr", "2b", 0, 0, 0], ["In", "6g", 0.6608, 0, 0.25]], "relaxed_in": "r²SCAN", "starting_structure": "a guess, made by putting other elements into a known structure and scaling its cell"}, "ground_state": {"method": "r²SCAN", "program": "dft", "energy_above_hull_meV_per_atom": 108, "magnetic_order": "ferromagnetic", "kind_of_order_is_decided_in_this_method": false}, "notes_on_the_results": {"notes": ["The plasma frequency is 1.71 eV in the ab plane and 2.30 along c, with a root mean square of 1.93.", "The resistivity times λ is 45.8 × 10⁻¹⁶ Ω m² in the ab plane and 22.2 along c, with a harmonic mean of 33.9.", "The mean plasma frequency is 1.43 eV for the majority spin and 1.29 eV for the minority spin, which add in squares. In these sums the two spins have 0.64 and 0.11 states per eV and atom, with root-mean-square velocities of 1.75 and 3.76 × 10⁵ m/s. With one relaxation time, the current's spin polarisation is 10%, in favour of the majority spin.", "The remaining notes are on the crystal's structure and ground state.", "The magnetic order is undecided, since the lowest states are too close to rank with confidence."]}, "run_times": {"this_property": ["r²SCAN single point with band energies, 22 runs (18 atoms, 288 k-points, spin-polarised): from 26 s (bands at 60 k-points) to 5.3 min (bands at 320 k-points) on 16 vCPUs, summing to 50 min.", "BoltzTraP2, band interpolation and Boltzmann transport, 6 runs (18 atoms): from 4 s (22 bands, 24 irreducible k-points) to 45 s (23 bands, 1,785 irreducible k-points) on 4 vCPUs (AMD EPYC), summing to 73 s.", "BoltzTraP2, band interpolation and Boltzmann transport (18 atoms, 23 bands, 4,901 irreducible k-points): 3.2 min on 32 vCPUs (AMD EPYC).", "Together these used 15 vCPU-hours."]}}